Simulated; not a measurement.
{"property": "binding of a point defect to a dislocation", "host": "Au", "host_structure": "fcc", "dislocation": "1/2⟨110⟩ 60° dislocation", "burgers_vector": "1/2⟨110⟩, 2.89 Å long", "line": "⟨110⟩", "glide_plane": "{111}", "defect": "interstitial He", "series": ["Interstitials at the 1/2⟨110⟩ 60° dislocation in Au, by defect", "Interstitial He at the dislocations of Au, by dislocation", "Interstitial He at the 1/2⟨110⟩ 60° dislocation in fcc elements, by host"], "definition": "The defect's energy in the perfect crystal less that at its best place found at the core, each over the same cell without it, so that a positive value means attraction. The defect is defined by the atoms added and removed, and may take any shape.", "cell": "A periodic cell of 630 atoms, 8.7 Å long along the line, has two straight dislocations of opposite sign. Each lies 22 Å from the nearest other, and the cell was strained to cancel its mean normal stresses across the line, which leaves shear stresses of up to 0.6 GPa. Like dislocations repeat every 44 Å on a glide plane, which makes a split or spread core narrower than a lone one. One dislocation takes the defect.", "method": "Plane-wave PAW DFT in our DFT code, at 0 K, with no vibrations or spin–orbit coupling. Every run has a cutoff of 330 eV (the middle of its fade, and below the program's default for many elements), with our DFT code's larger frozen core for Au, and Gaussian smearing of 0.25 eV. PBEsol relaxed the structures, at its own lattice. The values in r²SCAN and RPBE are single points on those, scaled to each one's own volume. Each supercell's energy follows our DFT code's search for lower electronic states, magnetic ones included. The reference is a perfect supercell of 243 atoms with the same length along the line. Forces are under 0.02 eV/Å, with the atoms over 12 Å across the line from the defect held, on a 1×1×2 k-mesh that is shifted by a quarter step. Half-shifted meshes of 2×2×7 and 3×3×7 in the two cells, run from the same moments with no new search, change PBEsol's binding by -0.01 eV, which is added to each method's value. They also decide between places within 0.08 eV.", "search": "At the core the learned potential PET-MAD made 72 relaxations, from unlike hollows and other places and from random leaps. DFT relaxed 4 structures: the lowest of those. The perfect crystal was searched likewise, with 4 in DFT.", "known_errors": "This kind of calculation narrowly missed its check against measurements. r²SCAN gave 9 of 13 bindings within a factor of 1.5 (median error 18%), while H in Al, N in Fe, O in Ta and Ag in Al were 36 to 70% too weak. Differences between like cases had 13 of 16 signs right, but a median error of 53%, where 50% was allowed. That covers only the hosts Al, Fe, Ni, Cu, Ag, Ta and W. In a test with embedded-atom potentials, this cell bound a vacancy 15% more strongly in Al and 26% more strongly in Cu than a cell over twice as wide. In 5 DFT repeats, a line at least half as long again changed the binding by 0.015 eV (3%) on average. In 11 random cases, a search twice as wide and from another seed changed none by over 0.03 eV (3%). On nine bindings in Al, Cu, Mo and W, eight of them in smaller cells, r²SCAN in VASP differed by 0.012 eV (2%) on average, and by at most 0.035 eV (9%). On 27 in Al, Nb and Ta it differed by 0.029 eV (4%) on average, and most for Fe, whose moments differed too: by 0.12 eV (14%) in Ta, and by 0.23 eV in Nb, where our DFT code found no binding. In 58 tests of r²SCAN, PBEsol and RPBE on small cells, these settings gave forces within 0.5% of those at 600 eV with the default cores.", "binding_energy_eV": {"PBEsol": 1.11, "r²SCAN": 1.08, "RPBE": 1.05}, "agreement": "All find attraction. They span 0.06 eV, or 6% of their mean size.", "structures_in_PBEsol": {"about": "Of the main states. Atoms are given in Å from the guest, with z along the line, and at the core y normal to {111}. The crystal's nearest neighbours are 2.89 Å apart. An interstitial's clean site is the six nearest atoms of the clean cell. A Löwdin charge depends on its basis, and suits only a comparison of the two places.", "clean_core": {"atoms_unlike_the_crystal's_by_common_neighbour_analysis_in_2.89_ang_of_line": {"hcp": 7, "other": 5}}, "at_the_core": {"ang_from_the_core's_middle": 3.0, "side": "away from the extra half-plane (stretched)", "clean_site's_Voronoi_volume_percent_over_the_crystal's": 2.9, "nearest_atoms": "5 Au at 2.19–2.73 Å", "host_atoms_that_moved_over_0.3_bonds": 1, "Lowdin_charge_e": 0.03, "moment_added_to_the_cell_muB": 0.0, "atoms": ["He 0.00 0.00 0.00", "Au -1.93 -0.06 1.04", "Au 2.11 0.06 -0.73", "Au -1.42 0.00 -2.18", "Au 0.72 2.36 0.93", "Au 1.16 -2.35 0.75", "Au -1.25 -2.36 -0.64", "Au 1.74 0.07 2.22", "Au 0.59 2.20 -1.93", "Au -1.99 2.27 -0.54", "Au 1.12 -2.30 -2.10", "Au -1.22 -2.43 2.23", "Au -0.89 0.04 3.65", "Au -1.94 2.35 2.35", "Au 1.61 0.06 -3.51", "Au -4.08 0.07 -0.62", "Au 3.36 2.45 -0.43", "Au 3.55 -2.35 -0.74"]}, "in_the_perfect_crystal": {"nearest_atoms": "6 Au at 2.14–2.50 Å", "host_atoms_that_moved_over_0.3_bonds": 0, "Lowdin_charge_e": 0.04, "moment_added_to_the_cell_muB": 0.0, "atoms": ["He 0.00 0.00 0.00", "Au -1.09 -1.49 -1.07", "Au 1.05 1.52 -1.08", "Au 1.83 -1.29 0.64", "Au -1.84 1.30 0.64", "Au 0.83 1.21 2.02", "Au -0.86 -1.19 2.02", "Au 1.59 -1.13 -2.23", "Au -1.63 1.15 -2.23", "Au 3.31 1.18 0.55", "Au -0.01 -3.51 0.55", "Au -0.02 3.53 0.55", "Au -3.34 -1.16 0.56", "Au 1.66 -1.17 3.46", "Au -1.69 1.19 3.46", "Au -0.85 -1.17 -3.80", "Au 0.81 1.18 -3.81", "Au 0.02 -3.62 -2.39"]}}, "run_times": ["PBEsol relaxation of the host alone in the dipole's cell, with a search for lower electronic states, in our DFT code (630 atoms): 240 s on one H200.", "a search of a defect's sites and shapes, with the learned potential PET-MAD, 2 runs (243 to 630 atoms): 474 to 533 s each on 16 vCPUs (AMD EPYC).", "PBEsol relaxation of the defect in the dipole's cell, with a search for lower electronic states, in our DFT code, 4 runs (631 atoms): 163 to 182 s each on one H100.", "PBEsol relaxation of the host after the guest has left, in the dipole's cell, with a search for lower electronic states, in our DFT code (630 atoms): 185 s on one H100.", "PBEsol single point of the host alone in the dipole's cell, on a finer mesh, in our DFT code (630 atoms): 78 s on one H200.", "PBEsol single point of the defect in the dipole's cell, on a finer mesh, in our DFT code (631 atoms): 113 s on one H100.", "r²SCAN single point of the defect in the dipole's cell, with a search for lower electronic states, in our DFT code (631 atoms): 224 s on one H100.", "r²SCAN single point of the host alone in the dipole's cell, with a search for lower electronic states, in our DFT code (630 atoms): 214 s on one H100.", "RPBE single point of the defect in the dipole's cell, with a search for lower electronic states, in our DFT code (631 atoms): 138 s on one H100.", "RPBE single point of the host alone in the dipole's cell, with a search for lower electronic states, in our DFT code (630 atoms): 135 s on one H100.", "PBEsol relaxation of the host alone in the perfect supercell, with a search for lower electronic states, in our DFT code (243 atoms): 644 s on 16 vCPUs (AMD EPYC).", "PBEsol relaxation of the defect in the perfect supercell, with a search for lower electronic states, in our DFT code, 4 runs (244 atoms): 27 to 42 s each on one H100.", "PBEsol single point of the host alone in the perfect supercell, on a finer mesh, in our DFT code (243 atoms): 26 s on one H100.", "PBEsol single point of the defect in the perfect supercell, on a finer mesh, in our DFT code, 2 runs (244 atoms): 27 to 30 s each on one H100.", "r²SCAN single point of the defect in the perfect supercell, with a search for lower electronic states, in our DFT code (244 atoms): 33 s on one H100.", "r²SCAN single point of the host alone in the perfect supercell, with a search for lower electronic states, in our DFT code (243 atoms): 846 s on 16 vCPUs (AMD EPYC).", "RPBE single point of the defect in the perfect supercell, with a search for lower electronic states, in our DFT code (244 atoms): 29 s on one H100.", "RPBE single point of the host alone in the perfect supercell, with a search for lower electronic states, in our DFT code (243 atoms): 603 s on 16 vCPUs (AMD EPYC)."]}